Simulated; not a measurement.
{"formula": "Ca7Ge2NbN9", "space_group": "P2_1/m", "property": "band gap", "method": {"name": "HSE06, without phonons or spin–orbit coupling, but for the values that name the coupling", "program": "dft", "known_error": "In our tests on 150 semiconductors to which it gave 1 to 4 eV, HSE06 missed the measured gap by 0.3 eV on average, and was up to about 1 eV too narrow in ionic ones."}, "notes": ["HSE06's band edges were sought on its k-mesh, at points where the ground state's bands lie at or near their edges, and where its own levels pointed to a narrower gap. So a place that symmetry doesn't fix is usually taken from those bands, and is only rough.", "Coordinates of k are in the reciprocal axes of the conventional cell."], "structure": {"cell": {"a": 6.064, "b": 10.076, "c": 9.06, "beta": 92.86}, "sites": [["Ca", "2e", 0.0869, 0.25, 0.2006], ["Ca", "4f", 0.0687, 0.5767, 0.1701], ["Ca", "4f", 0.2482, 0.0769, 0.5063], ["Ca", "4f", 0.4288, 0.5602, 0.835], ["Ge", "2e", 0.3202, 0.25, 0.945], ["Ge", "2e", 0.5445, 0.25, 0.7211], ["Nb", "2e", 0.7219, 0.25, 0.4355], ["N", "2e", 0.2301, 0.25, 0.7361], ["N", "2e", 0.4444, 0.25, 0.3316], ["N", "2e", 0.6371, 0.25, 0.9274], ["N", "4f", 0.117, 0.6011, 0.6575], ["N", "4f", 0.2275, 0.0926, 0.0246], ["N", "4f", 0.36, 0.6042, 0.3747]], "relaxed_in": "r²SCAN", "starting_structure": "a guess, made by putting other elements into another crystal's structure, and relaxing or resizing it with learned potentials"}, "values": {"band_gap_eV": 3.38, "gap_type": "indirect, but nearly direct", "valence_top_at": "near k = (0.19, 0, 0.17)", "conduction_bottom_at": "Γ", "least_direct_gap_eV": 3.39, "least_direct_gap_at": "Γ", "band_gap_with_spin_orbit_eV": 3.38}, "ground_state": {"method": "r²SCAN", "program": "dft", "energy_above_hull_meV_per_atom": 0, "band_gap_eV": 2.63, "magnetic_order": "none"}, "notes_on_the_results": {"notes": ["At their nearest, the two edges' k-points lie 0.23 Å⁻¹ apart.", "Spin–orbit coupling doesn't change the gap in r²SCAN on this structure, and so is taken not to change HSE06's."]}, "run_times": {"this_property": ["HSE06 single point with band energies (38 atoms, 20 k-points, bands at 7 k-points): 44 s on 32 vCPUs (AMD EPYC).", "r²SCAN+SOC single point with band energies (38 atoms, 20 k-points, with a search for the band edges over many further k-points): 52 s on 16 vCPUs (AMD EPYC).", "Together these used 37 vCPU-minutes.", "Of these, the runs added for a study of the band edges with spin–orbit coupling (methods run: r²SCAN+SOC) used 14 vCPU-minutes.", "A calculation may also rest on runs that weren't added for it."]}}